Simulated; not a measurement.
{"property": "how strain changes a point defect's energies", "host": "wurtzite AlN", "formula": "AlN", "defect": "Ti on a site of Al paired with an interstitial H", "symbol": "Ti_Al–H_i", "method": "Plane-wave PAW DFT, in a supercell of 300 sites with one k-point at Γ, Gaussian smearing of 0.01 eV and no symmetry, at 0 K and without vibrations, dispersion or spin–orbit coupling. Each charge starts from its own lowest site, structure and spin, which a search of many sites, rebonded shapes and random moves had found in r²SCAN and HSE06, without strain and with an older build. HSE06 relaxed the atoms to 0.005 eV/Å without strain, and to 0.01 at each strain of the series. DD-r²SCAN and r²SCAN each moved the atoms again, without strain. Each method has its own lattice and elastic constants, and its cutoff's middle is 510 eV in HSE06, 570 eV in DD-r²SCAN and 570 eV in r²SCAN. DD-r²SCAN is a dielectric-dependent global hybrid on r²SCAN, whose 23.6% of exact exchange is the inverse of r²SCAN's optical permittivity. G₀W₀ gives only the slope of the host's gap, on r²SCAN's orbitals and lattice and among 6×6×2 k-points, and warned that its gap or screening isn't converged. Each relaxed cell was searched for lower electronic states, with an open shell's net spin held. A strained one starts from the unstrained structure and magnetic order, so another form may come lower under strain. Dipoles come from the stress less the perfect supercell's, averaged over the defect's own symmetry. Charged formation energies have Kumagai and Oba's correction, with r²SCAN's static permittivity and its slope in the strain. Their dipoles take the band edge's own slope, in place of the program's estimated offset.", "known_error": "Against measurements, and as a share of their mean size, HSE06 missed the volumes of 12 dopants in Si, Ge, GaAs and diamond by 20% on average, the pressure shifts of 16 levels in Si, Ge, GaAs and InP by 19%, and the traceless dipoles of 6 defects in Si and diamond by 26%, with every clear sign right. Most of those levels' shifts are largely the band's own. No other host was checked, and so no oxide or nitride.", "definitions": "Strain and stress are positive in tension. The conventional cell's a lies along x and its b in the plane of x and y, and tensors are listed as xx, yy, zz, yz, xz and xy. The elastic dipole is minus the formation energy's slope in the strain, with the atoms' chemical potentials fixed. The relaxation volume is that energy's slope in the pressure, where 1 Å³ is 6.24 meV/GPa. It's the crystal's change of volume at a fixed number of sites. An atom's listed neighbours are only its nearest, and may leave out bonds that are over about a tenth longer. A charged defect's values depend on where its electrons go, and have the Fermi level tied to the valence band's top unless they name the conduction band. Where a strain splits either edge, dipoles and slopes take its mean, while the series takes the highest valence state and the lowest conduction one. Under biaxial strain the crystal is a film on the named plane with a free face, and under uniaxial stress a bar along the named direction with free sides, both by linear elasticity. Slopes are for the printed orientation under each equivalent plane or direction. The series takes at each sign the one that lowers the energy most, as if the defect could turn. Each charge is oriented and turned by itself, so the difference of two charges' printed slopes needn't be a level's. The values hold only for the printed form and its copies under the host's symmetry. Any form on an unlike site or along an unlike bond (basal instead of along c, or the reverse) wasn't strained, though it can lie close in energy and have slopes of the other sign.", "notes": ["At the charge +2: In the search this pair lay above its separated parts at every Fermi level, so it isn't bound, and would last only while they can't move.", "By the search it can also take the charge -2, at which it wasn't strained."], "host_crystal": {"space_group": "P6_3mc", "a_b_c_Å": {"HSE06": [3.105, 3.105, 4.968], "DD-r²SCAN": [3.094, 3.094, 4.951], "r²SCAN": [3.107, 3.107, 4.979]}, "volume_per_atom_Å3": {"HSE06": 10.37, "DD-r²SCAN": 10.26, "r²SCAN": 10.41}, "bulk_modulus_GPa": {"HSE06": 212, "DD-r²SCAN": 220, "r²SCAN": 210}, "elastic_constants_in_HSE06_GPa": {"C11": 406, "C12": 140, "C13": 110, "C33": 381, "C44": 123, "C66": 133}, "band_gap_eV": {"HSE06": 5.62, "DD-r²SCAN": 6.79, "r²SCAN": 4.91}, "gap_under_pressure_meV_per_GPa": {"HSE06": 43.7, "DD-r²SCAN": 43.8, "r²SCAN": 42.1, "G₀W₀": 47.5}, "dipole_to_add_per_unit_charge_for_the_conduction_band_in_HSE06_eV": [12.2, 12.2, 4.4, 0.0, 0.0, 0.0]}, "states": [{"charge": 2, "net_spin_μB": 0, "structure_in_HSE06": {"point_group_within_0.1_Å": "1", "in_words": "One H lies between the sites, with 1 N at 1.03 Å. One Ti has 4 N at 1.89 to 1.94 Å, and lies on a site of Al, which in the perfect crystal has 4 neighbours at a mean 1.89 Å.", "nearest_atoms_Å": ["Ti 0.81 -0.80 -0.81", "H -0.81 0.80 0.81", "N -0.75 1.79 1.10", "N 2.38 -1.71 -1.34", "N -0.78 -1.70 -1.34", "N 0.81 1.04 -1.35", "N 0.80 -0.78 1.13"]}, "Bader_charges_and_volumes_in_HSE06": "H +0.36 e and 2.1 Å³; Ti +2.12 e and 7.9 Å³; the perfect host's Al +2.48 e and 3.7 Å³; the perfect host's N -2.48 e and 17.0 Å³", "elastic_dipole_eV": {"HSE06": [3.8, -0.7, 17.8, -1.3, -0.2, -0.4], "DD-r²SCAN": [4.0, -0.5, 18.3, -1.4, -0.2, -0.3], "r²SCAN": [4.3, -0.1, 18.5, -1.3, -0.2, -0.3]}, "relaxation_volume_Å3": {"HSE06": 5.8, "DD-r²SCAN": 5.8, "r²SCAN": 6.3}, "relaxation_volume_with_the_Fermi_level_at_the_conduction_band_Å3": {"HSE06": 19.8, "DD-r²SCAN": 19.9, "r²SCAN": 19.8}, "slopes_of_the_formation_energy": {"meV_per_%_of_biaxial_strain": {"(0 0 1)": {"HSE06": 72, "DD-r²SCAN": 68, "r²SCAN": 60}}, "meV_per_%_of_strain_under_uniaxial_stress": {"[1 0 0]": {"HSE06": -3, "DD-r²SCAN": -5, "r²SCAN": -7}, "[1 1 0]": {"HSE06": 44, "DD-r²SCAN": 42, "r²SCAN": 39}, "[0 1 0]": {"HSE06": 36, "DD-r²SCAN": 35, "r²SCAN": 32}}}}, {"charge": 0, "net_spin_μB": 0, "structure_in_HSE06": {"point_group_within_0.1_Å": "m", "in_words": "One Ti has 1 H at 1.71 Å and 4 N at 1.93 to 2.04 Å, and lies on a site of Al, which in the perfect crystal has 4 neighbours at a mean 1.89 Å. One H lies between the sites, with 1 Ti at 1.71 Å and 2 Al at 1.85 Å.", "nearest_atoms_Å": ["Ti 0.00 0.80 -0.32", "H 0.00 -0.80 0.32", "Al 1.48 -1.73 -0.27", "Al -1.48 -1.73 -0.27", "N 1.65 0.05 -0.96", "N -1.65 0.05 -0.96", "N 0.00 0.97 1.65", "N 0.00 2.75 -0.88"]}, "Bader_charges_and_volumes_in_HSE06": "Ti +2.10 e and 7.7 Å³; H -0.65 e and 4.9 Å³", "elastic_dipole_eV": {"HSE06": [6.3, 7.5, 7.8, -0.2, 0.0, 0.0], "DD-r²SCAN": [6.7, 7.9, 8.3, -0.2, 0.0, 0.0], "r²SCAN": [6.3, 7.8, 8.1, -0.2, 0.0, 0.0]}, "relaxation_volume_Å3": {"HSE06": 5.5, "DD-r²SCAN": 5.6, "r²SCAN": 5.7}, "slopes_of_the_formation_energy": {"meV_per_%_of_biaxial_strain": {"(0 0 1)": {"HSE06": -93, "DD-r²SCAN": -99, "r²SCAN": -96}}, "meV_per_%_of_strain_under_uniaxial_stress": {"[1 0 0]": {"HSE06": -25, "DD-r²SCAN": -27, "r²SCAN": -25}, "[1 1 0], [0 1 0]": {"HSE06": -37, "DD-r²SCAN": -39, "r²SCAN": -39}}}}, {"charge": -1, "net_spin_μB": 1, "structure_in_HSE06": {"point_group_within_0.04_Å": "m", "in_words": "One H lies between the sites, with 1 Ti at 1.73 Å and 2 Al at 1.79 Å. One Ti has 1 H at 1.73 Å, 4 N at 2.00 to 2.12 Å and 2 Al at 2.89 Å, and lies 0.17 Å from a site of Al, which in the perfect crystal has 4 neighbours at a mean 1.89 Å. The largest moments, in μB, are 0.81 on Ti.", "nearest_atoms_Å": ["H 0.00 -0.81 0.31", "Ti 0.00 0.81 -0.31", "Al 1.46 -1.68 -0.24", "Al -1.46 -1.68 -0.24", "N 1.74 0.06 -0.93", "N -1.74 0.06 -0.93", "N 0.00 0.98 1.77", "N 0.00 2.85 -0.88"]}, "Bader_charges_and_volumes_in_HSE06": "H -0.72 e and 5.2 Å³; Ti +1.82 e and 8.7 Å³", "elastic_dipole_eV": {"HSE06": [14.8, 14.9, 5.1, -0.5, 0.0, 0.0], "DD-r²SCAN": [15.5, 15.7, 5.7, -0.5, 0.0, 0.0], "r²SCAN": [14.6, 14.7, 4.8, -0.5, 0.0, 0.0]}, "relaxation_volume_Å3": {"HSE06": 8.5, "DD-r²SCAN": 8.6, "r²SCAN": 8.4}, "relaxation_volume_with_the_Fermi_level_at_the_conduction_band_Å3": {"HSE06": 1.5, "DD-r²SCAN": 1.6, "r²SCAN": 1.6}, "slopes_of_the_formation_energy": {"meV_per_%_of_biaxial_strain": {"(0 0 1)": {"HSE06": -268, "DD-r²SCAN": -280, "r²SCAN": -267}}, "meV_per_%_of_strain_under_uniaxial_stress": {"[1 0 0], [1 1 0], [0 1 0]": {"HSE06": -95, "DD-r²SCAN": -100, "r²SCAN": -95}}}}], "levels": [{"transition": "(+2/0)", "above_the_valence_band_eV": {"HSE06": 2.26, "DD-r²SCAN": 2.73, "r²SCAN": 1.67}, "growth_of_its_distance_from_the_valence_band_meV_per_GPa": {"HSE06": -1, "DD-r²SCAN": -1, "r²SCAN": -2}, "growth_of_its_distance_from_the_conduction_band_meV_per_GPa": {"HSE06": 45, "DD-r²SCAN": 45, "r²SCAN": 44}}, {"transition": "(0/-1)", "above_the_valence_band_eV": {"HSE06": 4.14, "DD-r²SCAN": 4.58, "r²SCAN": 3.8}, "growth_of_its_distance_from_the_valence_band_meV_per_GPa": {"HSE06": 19, "DD-r²SCAN": 19, "r²SCAN": 17}, "growth_of_its_distance_from_the_conduction_band_meV_per_GPa": {"HSE06": 25, "DD-r²SCAN": 25, "r²SCAN": 25}}], "agreement_of_the_methods": "Each of the defect's volumes and slopes has 3 methods. Of the 16 that aren't close to zero, they agree on every sign, and their range is a median 6% of the largest size. They agree on the order of the charges' volumes.", "series_in_HSE06": {"hydrostatic_pressure": {"volume_change_%": [-1.5, 0.0, 1.5], "pressure_GPa": [3.27, 0.0, -3.08], "band_gap_eV": [5.761, 5.623, 5.485], "charge_+2": {"change_in_formation_energy_meV": [117, 0, -114], "the_same_at_the_conduction_band_meV": [394, 0, -389], "mean_distance_from_H_to_its_1_nearest_N_Å": [1.032, 1.032, 1.032], "mean_distance_from_Ti_to_its_4_nearest_N_Å": [1.904, 1.911, 1.918]}, "charge_0": {"change_in_formation_energy_meV": [110, 0, -107], "mean_distance_from_Ti_to_its_1_nearest_H_Å": [1.707, 1.71, 1.714], "mean_distance_from_H_to_its_1_nearest_Ti_Å": [1.707, 1.71, 1.714]}, "charge_-1": {"change_in_formation_energy_meV": [168, 0, -166], "mean_distance_from_H_to_its_1_nearest_Ti_Å": [1.727, 1.732, 1.737], "mean_distance_from_Ti_to_its_1_nearest_H_Å": [1.727, 1.732, 1.737]}, "(+2/0)_above_the_valence_band_eV": [2.262, 2.265, 2.268], "(0/-1)_above_the_valence_band_eV": [4.199, 4.141, 4.082]}, "biaxial_strain_on_(0 0 1)": {"strain_%": [-2.0, -1.0, 0.0, 1.0, 2.0], "stress_GPa": [-10.51, -5.05, 0.0, 4.65, 8.92], "volume_change_per_unit_strain": 1.42, "band_gap_eV": [6.014, 5.84, 5.623, 5.405, 5.189], "rise_of_the_valence_top_beyond_its_mean_slope_meV": [28, -2, 0, -4, -15], "charge_+2": {"change_in_formation_energy_meV": [-111, -82, 0, 58, 91], "the_same_at_the_conduction_band_meV": [672, 353, 0, -378, -776], "mean_distance_from_H_to_its_1_nearest_N_Å": [1.032, 1.032, 1.032, 1.032, 1.033], "mean_distance_from_Ti_to_its_4_nearest_N_Å": [1.896, 1.903, 1.911, 1.919, 1.928]}, "charge_0": {"change_in_formation_energy_meV": [174, 90, 0, -96, -197], "mean_distance_from_Ti_to_its_1_nearest_H_Å": [1.706, 1.708, 1.71, 1.713, 1.714], "mean_distance_from_H_to_its_1_nearest_Ti_Å": [1.706, 1.708, 1.71, 1.713, 1.714]}, "charge_-1": {"change_in_formation_energy_meV": [490, 266, 0, -267, -534], "mean_distance_from_H_to_its_1_nearest_Ti_Å": [1.723, 1.728, 1.732, 1.737, 1.741], "mean_distance_from_Ti_to_its_1_nearest_H_Å": [1.723, 1.728, 1.732, 1.737, 1.741]}, "(+2/0)_above_the_valence_band_eV": [2.407, 2.351, 2.265, 2.188, 2.121], "(0/-1)_above_the_valence_band_eV": [4.457, 4.317, 4.141, 3.969, 3.804]}, "uniaxial_stress_along_[1 0 0]_unless_another_is_named": {"strain_%": [-1.0, 0.0, 1.0], "stress_GPa": [-3.53, 0.0, 3.35], "volume_change_per_unit_strain": 0.51, "band_gap_eV": [5.698, 5.623, 5.544], "charge_+2": {"direction": ["[1 1 0]", null, "[1 0 0]"], "change_in_formation_energy_meV": [-47, 0, -6], "the_same_at_the_conduction_band_meV": [104, 0, -163], "mean_distance_from_H_to_its_1_nearest_N_Å": [1.033, 1.032, 1.032], "mean_distance_from_Ti_to_its_4_nearest_N_Å": [1.908, 1.911, 1.914]}, "charge_0": {"direction": ["[1 0 0]", null, "[1 1 0]"], "change_in_formation_energy_meV": [25, 0, -38], "mean_distance_from_Ti_to_its_1_nearest_H_Å": [1.712, 1.71, 1.712], "mean_distance_from_H_to_its_1_nearest_Ti_Å": [1.712, 1.71, 1.712]}, "charge_-1": {"direction": ["[1 0 0]", null, "[1 1 0]"], "change_in_formation_energy_meV": [95, 0, -96], "mean_distance_from_H_to_its_1_nearest_Ti_Å": [1.734, 1.732, 1.735], "mean_distance_from_Ti_to_its_1_nearest_H_Å": [1.734, 1.732, 1.735]}, "(+2/0)_above_the_valence_band_eV": [2.301, 2.265, 2.249], "(0/-1)_above_the_valence_band_eV": [4.211, 4.141, 4.082]}}, "run_times": ["HSE06 relaxation and search for lower states of the perfect supercell, in the DFT code (300 atoms): 30 s on one H100.", "HSE06 relaxation and search for lower states, in the DFT code, 3 runs (301 atoms): 1,445 to 1,968 s each on 16 vCPUs (AMD EPYC 9755, Intel Xeon 6975P-C).", "HSE06 relaxations and searches for lower states under strain of the perfect supercell, in the DFT code, 4 runs (300 atoms): 50 to 97 s each on one H200.", "HSE06 relaxations and searches for lower states under strain, in the DFT code, 3 runs (301 atoms): 10,823 to 13,343 s each on 16 vCPUs (AMD EPYC, Intel Xeon).", "DD-r²SCAN relaxation and search for lower states of the perfect supercell, in the DFT code (300 atoms): 43 s on one H200.", "DD-r²SCAN relaxation and search for lower states, in the DFT code, 3 runs (301 atoms): 1,870 to 3,227 s each on 16 vCPUs (AMD EPYC, Intel Xeon).", "r²SCAN relaxation and search for lower states of the perfect supercell, in the DFT code (300 atoms): 66 s on 16 vCPUs (AMD EPYC).", "r²SCAN relaxation and search for lower states, in the DFT code, 3 runs (301 atoms): 191 to 440 s each on 16 vCPUs (Intel Xeon, Intel Xeon 6975P-C)."]}